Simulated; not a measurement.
{"material": "Fd-3m Fe₃O₄(100) on C2/m Ga₂O₃(100)", "family": "metals on semiconductors and insulators", "design": {"substrate": "Ga2O3", "film": "Fe3O4", "fit": 1}, "method": "One abrupt interface between two stoichiometric slabs in vacuum, at 0 K, with the film strained to the substrate. Indices are on the axes of each space group's standard setting. Each crystal was relaxed beforehand in r²SCAN+rVV10 in VASP. The learned potential PET-MAD ranked its faces and endings, and with D3 chose the arrangement, and but for magnetic metals and some other magnets set the film's thinning and inner displacements and each slab's far face, which DFT holds as they are. r²SCAN+rVV10 in our DFT code (PAW, 480 eV, dipole correction) relaxed up to 6 Å on each side of the interface, and the same atoms of each slab alone, for up to three pairs of endings. The values are those of the pair with the highest work of separation less the cost of its two cuts, which is the potential's less what the bare slabs gain in DFT. Band edges are those of the unstrained bulk crystals in HSE06, plus any spin–orbit shift from r²SCAN in VASP, lined up by the atoms' potentials in each slab's middle, and followed to the interface along any field there.", "check_against_measurements": {"summary": "The barriers were compared with published measurements on 249 pairs, whatever face was measured and with a pair's two barriers related by its measured gap, and were 0.45 eV off for electrons and 0.53 for holes (root mean square), with the largest misses on wide gaps. Their differences between two substrates under one metal beat predicting none, though for electrons only narrowly without the gaps of over 5 eV, but those between two metals on one substrate didn't: they were 0.44 eV off against 0.38, though 70% of those measured at 0.2 eV or more had the right sign. The works were compared with those of 62 pairs, mostly from liquid drops on ceramics or glass and then raised by 28% (the median by which the solid metals' calculated surface energies exceed their liquids' measured surface tensions), and were 0.76 J/m² too high on average, most of all on nitrides, SiC and diamond, and their differences were worse than predicting none (1.04 against 0.54 J/m²). The dipole is unchecked. Where two metals' barriers were calculated to differ by 0.65 eV or more, the measured difference was typically a third of that, so a ranking of metals is the calculation's, and may not hold in real contacts. The 25 electron barriers that were calculated at 0.6 eV or less, with 1.5 eV or more for holes, were 0.5 eV too low on average. About a fifth of the library was added after this comparison: most of its magnets, ordered alloys and semimetals, every crystal of over 24 atoms, and those with Pr, Nd or a noble gas. Eleven electron barriers with those metals, seven of them Cr's, were then 0.77 eV off, or 0.43 without Cr on BN, which was 2.2 eV too low. Three more were stopped unfinished.", "properties": {"electron barrier": {"bar": "missed, with an error in a change of substrate of 0.63 eV, against a bar of 0.40 and 1.31 for predicting no change", "least_change_taken_as_resolved": "0.65 eV"}, "hole barrier": {"bar": "missed, with an error in a change of substrate of 0.80 eV, against a bar of 0.40 and 1.71 for predicting no change", "least_change_taken_as_resolved": "0.8 eV"}}, "failed": {"a barrier's change between two metals on one substrate": "an error of 0.44 eV, against a bar of 0.40 and 0.38 for predicting no change", "work of separation": "an error in a change of 1.04 J/m², against a bar of 0.45 and 0.54 for predicting no change"}}, "known_limit": "Against measurements of liquid metals on crystals with a gap, this method's works of separation did worse than predicting no change. They are those of ideal, clean faces, and can be many times the measured ones, above all on diamond, SiC and nitrides. Our DFT code often warns that a k-mesh, which is shifted off Γ, lacks the crystal's symmetry. For 107 bulk crystals with that warning, the HSE06 gaps were within 0.1 eV of VASP's. Its effect on the slabs is untested.", "warnings": ["r²SCAN often makes a magnetic metal's moments too large, as it may Fe₃O₄'s.", "Nothing tests how far the two crystals would react in time, or whether this interface could be grown. Other faces, endings or oxygen contents can give very different values."], "caution": "Some of these results are doubtful; see the notes after them.", "substrate": {"formula": "Ga2O3", "space_group": "C2/m", "lattice_lengths_A": [12.235, 3.04, 5.807], "face": "(100)", "cells_in_the_ending": 1, "outer_planes_before_relaxing": "GaO₂, Ga at 1.0 Å, O₂ at 2.1 Å", "on_the_relaxed_bare_face": "each element's outermost atom lies at a depth of 0.0 Å for O and 0.3 Å for Ga", "hse06_gap_eV": 4.17, "r2scan_rvv10_gap_without_spin_orbit_coupling_eV": 2.97, "spin_orbit_coupling_included": true, "bare_ionisation_energy_eV": 8.14, "bare_electron_affinity_eV": 3.97}, "film": {"formula": "Fe3O4", "space_group": "Fd-3m", "lattice_lengths_A": [8.33, 8.33, 8.33], "face": "(100)", "cells_in_the_ending": 1, "outer_planes_before_relaxing": "Fe, Fe₂O₄ at 1.0 Å, Fe at 2.1 Å", "on_the_relaxed_bare_face": "each element's outermost atom lies at a depth of 0.0 Å for O and 0.0 Å for Fe", "note": "The lattice lengths are the unstrained crystal's, and the bare levels the strained film's.", "bare_work_function_eV": 4.01}, "fit": "1 cell of Fe₃O₄(100) on 2 of Ga₂O₃(100), with [01-1] along [001], in 35.3 Å² and 122 atoms; the film is strained by +3.2% and −1.4% in the plane and −1.0% along its normal", "values": {"electron_barrier_eV": 0.08, "hole_barrier_eV": 4.08, "work_of_separation_J_per_m2": 1.78, "shortest_distance_across_A": 1.98, "interface_dipole_eV": -0.05}, "standard_errors": {"electron_barrier_eV": 0.2, "hole_barrier_eV": 0.2, "interface_dipole_eV": 0.2}, "definitions": {"electron_barrier_eV": "The substrate's conduction edge less the Fermi level.", "hole_barrier_eV": "The Fermi level less the substrate's valence edge.", "work_of_separation_J_per_m2": "The energy to part the interface into two relaxed slabs, with the film still strained.", "shortest_distance_across_A": "The shortest distance between an atom of the substrate and one of the film.", "interface_dipole_eV": "How far joining raises the film's levels against the substrate's, from where a common vacuum level puts them.", "standard_errors": "Rough allowances for tied endings, a field in a slab, charge in r²SCAN's bands or a semimetal's gap on the k-mesh. They aren't statistical, and leave out the method's own error."}, "search": ["the learned potential PET-MAD, with D3's dispersion, relaxed 32 placings of 2 pairs of endings, and has a work of separation of 2.60 J/m² for this one", "Ga₂O₃ ends, before relaxing and in one cell of its face, in GaO₂, Ga at 1.0 Å, O₂ at 2.1 Å", "Fe₃O₄ ends, before relaxing and in one cell of its face, in Fe, Fe₂O₄ at 1.0 Å, Fe at 2.1 Å", "the potential has no spin, and was given V in place of Fe", "in the search, magnetic Fe₃O₄ kept its bulk's structure throughout"], "other_endings": ["in the same DFT with Fe₃O₄ ending in Fe₂O₄, Fe at 1.1 Å, Fe₂O₄ at 2.1 Å, which ranks 0.37 J/m² behind: electron barrier 1.20 eV, hole barrier 2.97 eV, dipole −0.25 eV and work of separation 1.65 J/m², with a bare work function of 4.92 eV for Fe₃O₄ and Fe–O nearest across (its joined cell's furthest atom, of O, moved 0.20 Å)"], "bonding": "shortest distance across 1.98 Å (O–Ga, the film's atom first); contacts within 1.17 times their covalent radii and 0.7 Å of both atoms' shortest: O–Ga 5.7 per nm² at 1.98 Å, Fe–O 11.3 per nm² at 2.15–2.28 Å, Fe–Ga 2.8 per nm² at 2.72 Å", "magnetism": ["bulk Fe₃O₄ is ferrimagnetic, with 3.8 µB on Fe (opposed) and 3.8 µB on Fe and 4.0 µB for each formula unit, which came lowest from 7 collinear starts in VASP's r²SCAN before it was relaxed, by 116 meV for each magnetic atom; longer and non-collinear orders weren't tried, and the real crystal's may differ", "in our DFT code's spheres, which differ from VASP's, its magnetic atoms nearest the interface have 3.0 to 3.6 µB on Fe, against 2.9 to 3.5 µB on Fe at the bare face; inside the slab they have 3.5 µB on Fe", "with spins started as in the bulk, the joined cell has 26.0 µB, and its parts 26.0"], "moments_of_the_structures_atoms_bohr_magnetons": [0.0, 0.0, 0.0, 0.0, 0.0, 0.0, 0.0, 0.0, 0.0, 0.0, 0.0, 0.0, 0.0, 0.0, 0.0, 0.0, 0.0, 0.0, 0.0, 0.0, 0.0, 0.0, 0.0, 0.0, 0.0, 0.0, 0.0, 0.0, 0.0, 0.0, 0.0, -0.0, 0.0, 0.0, -0.0, 0.0, 0.0, -0.0, -0.04, -0.04, 0.0, 0.0, 0.0, 0.0, 0.0, 0.0, 0.0, 0.0, 0.0, 0.0, 0.0, 0.0, 0.0, 0.0, 0.0, 0.0, 0.0, 0.0, 0.0, 0.0, 0.0, 0.0, 0.0, 0.0, 0.0, 0.0, 0.0, 0.0, 0.0, 0.0, -0.0, 0.0, 0.0, -0.0, -0.0, 0.0, 0.0, -0.0, 0.03, 0.04, 0.04, 0.04, 3.8, 3.8, 0.48, 0.48, -3.52, 0.14, 0.14, 3.72, 3.72, 0.15, 0.15, -3.51, 0.07, 0.07, 3.66, 3.66, 0.04, 0.07, -3.5, 0.05, 0.05, 3.56, 3.47, 0.06, 0.06, -3.52, 0.0, 0.03, 3.5, 3.5, 0.05, 0.07, -3.55, 0.1, 0.1, 3.57, 3.56, 0.0, 0.0, -3.01], "structure": {"cell_A": [[0.0, 5.807, 0.0], [-6.079, 0.0, 0.0], [0.0, 0.0, 48.0]], "symbols": "O O Ga Ga O O Ga Ga O O O O Ga Ga O O Ga Ga O O O O Ga Ga O O Ga Ga O O O O Ga Ga O O Ga Ga O O O O Ga Ga O O Ga Ga O O O O Ga Ga O O Ga Ga O O O O Ga Ga O O Ga Ga O O O O Ga Ga O O Ga Ga O O O O Fe Fe O O Fe O O Fe Fe O O Fe O O Fe Fe O O Fe O O Fe Fe O O Fe O O Fe Fe O O Fe O O Fe Fe O O Fe", "substrate_atoms": 80, "positions_from_the_learned_potential_A": [[-1.52, 1.22, 6.77], [-1.52, 4.52, 6.79], [-3.04, 5.78, 7.05], [-1.52, 2.87, 7.65], [-3.04, 2.85, 8.71], [-3.04, 5.8, 8.94], [-1.52, 5.77, 9.95], [-0.0, 2.96, 10.66], [-1.52, 4.15, 10.8], [-1.52, 1.57, 10.86], [-3.04, 2.75, 12.68], [-0.0, 0.14, 12.77], [-1.52, 1.35, 12.85], [-3.04, 4.34, 13.66], [-1.52, 4.3, 14.7], [-1.52, 1.48, 14.78], [-3.04, 1.44, 15.82], [-1.52, 4.43, 16.63], [-3.04, 5.64, 16.71], [-3.04, 3.03, 16.8], [-1.52, 4.21, 18.63], [-1.52, 1.6, 18.71], [-3.04, 2.81, 18.79], [-1.52, 5.8, 19.6], [-3.04, 5.76, 20.64], [-3.04, 2.94, 20.72], [-1.52, 2.9, 21.76], [-0.0, 0.08, 22.57], [-1.52, 1.29, 22.65], [-1.52, 4.49, 22.74], [-3.04, 5.65, 24.63], [-6.08, 3.02, 24.66], [-1.5, 4.25, 24.68], [-3.04, 1.43, 25.58], [-1.51, 1.42, 26.66], [-1.44, 4.37, 26.65], [-3.04, 4.32, 27.46], [-1.54, 1.42, 28.58], [-3.04, 2.7, 28.68], [-3.04, 0.16, 28.7], [-4.56, 1.22, 6.77], [-4.56, 4.52, 6.79], [-0.0, 5.78, 7.05], [-4.56, 2.87, 7.65], [-0.0, 2.85, 8.71], [-0.0, 5.8, 8.94], [-4.56, 5.77, 9.95], [-3.04, 2.96, 10.66], [-4.56, 4.15, 10.8], [-4.56, 1.57, 10.86], [-6.08, 2.75, 12.68], [-3.04, 0.14, 12.77], [-4.56, 1.35, 12.85], [-6.08, 4.34, 13.66], [-4.56, 4.3, 14.7], [-4.56, 1.48, 14.78], [-6.08, 1.44, 15.82], [-4.56, 4.43, 16.63], [-6.08, 5.64, 16.71], [-6.08, 3.03, 16.8], [-4.56, 4.21, 18.63], [-4.56, 1.6, 18.71], [-6.08, 2.81, 18.79], [-4.56, 5.8, 19.6], [-6.08, 5.76, 20.64], [-6.08, 2.94, 20.72], [-4.56, 2.9, 21.76], [-3.04, 0.08, 22.57], [-4.56, 1.29, 22.65], [-4.56, 4.49, 22.74], [-6.08, 5.66, 24.6], [-3.04, 3.07, 24.78], [-4.58, 4.25, 24.68], [-6.08, 1.43, 25.56], [-4.57, 1.42, 26.66], [-4.64, 4.37, 26.66], [-6.08, 4.33, 27.77], [-4.54, 1.42, 28.59], [-0.0, 2.74, 28.79], [-0.0, 0.12, 28.8], [-3.04, 5.73, 41.23], [-3.04, 2.93, 41.23], [-4.56, 4.33, 41.19], [-1.52, 4.33, 41.19], [-0.0, 2.93, 41.15], [-0.0, 5.73, 41.15], [-3.04, 1.43, 40.16], [-1.46, 4.33, 39.17], [-4.62, 4.33, 39.17], [-0.0, 5.78, 39.13], [-0.0, 2.88, 39.13], [-4.62, 1.43, 39.09], [-1.46, 1.43, 39.09], [-3.04, 4.33, 38.1], [-0.0, 2.82, 37.1], [-0.0, 0.03, 37.1], [-1.52, 1.43, 37.06], [-4.56, 1.43, 37.06], [-3.04, 0.03, 37.03], [-3.04, 2.82, 37.03], [-0.0, 4.33, 36.03], [-4.5, 1.43, 35.04], [-1.58, 1.43, 35.04], [-3.04, 2.88, 35.0], [-3.04, 5.78, 35.0], [-1.58, 4.33, 34.96], [-4.5, 4.33, 34.96], [-0.0, 1.43, 33.97], [-3.04, 5.73, 32.98], [-3.04, 2.93, 32.98], [-4.56, 4.33, 32.94], [-1.52, 4.33, 32.94], [-0.0, 2.93, 32.9], [-0.0, 5.73, 32.9], [-3.04, 1.43, 31.91], [-1.46, 4.33, 30.92], [-4.62, 4.33, 30.92], [-0.0, 5.78, 30.88], [-0.0, 2.88, 30.88], [-4.62, 1.43, 30.84], [-1.46, 1.43, 30.84], [-3.04, 4.33, 29.85]], "relaxed_positions_A": [[-1.52, 1.22, 6.77], [-1.52, 4.52, 6.79], [-3.04, 5.78, 7.05], [-1.52, 2.87, 7.65], [-3.04, 2.85, 8.71], [-3.04, 5.8, 8.94], [-1.52, 5.77, 9.95], [-0.0, 2.96, 10.66], [-1.52, 4.15, 10.8], [-1.52, 1.57, 10.86], [-3.04, 2.75, 12.68], [0.0, 0.14, 12.77], [-1.52, 1.35, 12.85], [-3.04, 4.34, 13.66], [-1.52, 4.3, 14.7], [-1.52, 1.48, 14.78], [-3.04, 1.44, 15.82], [-1.52, 4.43, 16.63], [-3.04, 5.64, 16.71], [-3.04, 3.03, 16.8], [-1.52, 4.21, 18.63], [-1.52, 1.6, 18.71], [-3.04, 2.81, 18.79], [-1.52, 5.8, 19.6], [-3.04, 5.76, 20.64], [-3.04, 2.94, 20.72], [-1.52, 2.9, 21.76], [0.0, 0.08, 22.57], [-1.52, 1.29, 22.65], [-1.52, 4.49, 22.74], [-3.04, 5.66, 24.57], [-6.08, 3.03, 24.63], [-1.5, 4.25, 24.71], [-3.04, 1.44, 25.55], [-1.52, 1.43, 26.6], [-1.47, 4.38, 26.63], [-3.04, 4.36, 27.54], [-1.56, 1.45, 28.55], [-3.04, 2.81, 28.6], [-3.04, 0.09, 28.61], [-4.56, 1.22, 6.77], [-4.56, 4.52, 6.79], [-0.0, 5.78, 7.05], [-4.56, 2.87, 7.65], [-0.0, 2.85, 8.71], [-0.0, 5.8, 8.94], [-4.56, 5.77, 9.95], [-3.04, 2.96, 10.66], [-4.56, 4.15, 10.8], [-4.56, 1.57, 10.86], [-6.08, 2.75, 12.68], [-3.04, 0.14, 12.77], [-4.56, 1.35, 12.85], [-6.08, 4.34, 13.66], [-4.56, 4.3, 14.7], [-4.56, 1.48, 14.78], [-6.08, 1.44, 15.82], [-4.56, 4.43, 16.63], [-6.08, 5.64, 16.71], [-6.08, 3.03, 16.8], [-4.56, 4.21, 18.63], [-4.56, 1.6, 18.71], [-6.08, 2.81, 18.79], [-4.56, 5.8, 19.6], [-6.08, 5.76, 20.64], [-6.08, 2.94, 20.72], [-4.56, 2.9, 21.76], [-3.04, 0.08, 22.57], [-4.56, 1.29, 22.65], [-4.56, 4.49, 22.74], [-6.08, 5.67, 24.56], [-3.04, 3.06, 24.67], [-4.57, 4.25, 24.71], [-6.08, 1.44, 25.56], [-4.56, 1.43, 26.6], [-4.61, 4.38, 26.63], [-6.08, 4.35, 27.74], [-4.52, 1.45, 28.55], [-0.0, 2.74, 28.65], [-0.0, 0.14, 28.67], [-3.04, 5.6, 41.12], [-3.04, 2.8, 41.12], [-4.56, 4.2, 41.08], [-1.52, 4.2, 41.08], [-0.0, 2.8, 41.04], [-0.0, 5.6, 41.04], [-3.04, 1.29, 40.05], [-1.46, 4.2, 39.06], [-4.62, 4.2, 39.06], [-0.0, 5.65, 39.02], [-0.0, 2.75, 39.02], [-4.62, 1.29, 38.98], [-1.46, 1.29, 38.98], [-3.04, 4.2, 37.99], [-0.0, 2.69, 37.0], [-0.0, -0.1, 37.0], [-1.52, 1.29, 36.96], [-4.56, 1.29, 36.96], [-3.04, -0.1, 36.92], [-3.04, 2.69, 36.92], [-0.0, 4.2, 35.93], [-4.48, 1.31, 34.95], [-1.6, 1.32, 34.95], [-3.04, 2.8, 34.89], [-3.04, 5.61, 34.79], [-1.56, 4.22, 34.9], [-4.52, 4.22, 34.9], [-0.0, 1.38, 33.97], [-3.04, 5.75, 32.74], [-3.04, 2.94, 32.82], [-4.56, 4.33, 32.88], [-1.52, 4.33, 32.88], [0.0, 2.85, 32.84], [-0.0, 5.7, 32.82], [-3.04, 1.45, 31.65], [-1.31, 4.33, 30.81], [-4.77, 4.33, 30.81], [-0.0, 5.88, 30.82], [-0.0, 2.8, 30.88], [-4.59, 1.45, 30.53], [-1.49, 1.45, 30.53], [-3.04, 4.37, 30.26]], "largest_force_eV_per_A": 0.051}, "notes_on_the_results": {"warnings": ["The Fermi level has reached r²SCAN's own conduction band, whose carriers hold it back, so the barriers are less sure. The edges are read just behind the relaxed atoms."]}, "run_times": ["structure search with the learned potential PET-MAD and D3 (122 atoms): 234 s on 16 vCPUs (AMD EPYC).", "r²SCAN+rVV10 potentials and edges of a bulk crystal in our DFT code (10 atoms): 6 s on 16 vCPUs (AMD EPYC).", "HSE06 band edges of a bulk crystal in our DFT code (10 atoms): 10 s on 16 vCPUs (AMD EPYC).", "r²SCAN+rVV10 relaxation of a slab in our DFT code, 8 runs (42 to 122 atoms): 105 to 4,149 s each on 16 vCPUs (Intel Xeon).", "r²SCAN+rVV10 single point of a slab in our DFT code, 2 runs (122 atoms): 457 to 908 s each on 60 vCPUs (Intel Xeon).", "r²SCAN+rVV10 single point of a slab in our DFT code, 3 runs (42 to 80 atoms): 137 to 378 s each on 16 vCPUs (Intel Xeon)."]}